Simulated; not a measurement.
{"property": "wetting of a surface by a metal: the energies of its first pseudomorphic layers", "metal": "Ag", "substrate": "Pt(111)", "series": ["Whole layers on Pt(111), by the metal", "Whole layers of Ag, by the substrate"], "slab": "The slab was cut from the bulk crystal, and its lowest 2 atoms are held. Its cell has 8 atoms.", "method": "Plane-wave PAW DFT, with a dipole correction, a 17×17 k-mesh and 0.15 eV of Gaussian smearing, from which the energies are extrapolated to none. r²SCAN+rVV10 (cutoff 570 eV) chose the structures. PBEsol (420 eV), rev-vdW-DF2 (420 eV) and RPBE (420 eV) relaxed those again wherever they give a value, with no wider search. Each of these has its own lattice constant. In the DFT code each final energy had a search for lower electronic states with collinear spins, which doesn't try every magnetic order. There is no spin–orbit, zero-point or thermal term, and no vibrations were calculated. The free atom is in each method's lowest state, which needn't be the real atom's.", "search": "Each layer has one atom in the face's smallest cell. It was relaxed from each deep hollow of the best stack so far. Each method then relaxed the best again from a shifted start with no symmetry, while the other places may be saddles. The buried layer began as the first, with its atom and the substrate's top one swapped. The face's smallest cell allows nothing with a longer period, such as a slightly denser or looser layer, a dislocation, a ripple, or an alloy or antiferromagnetic order within a layer, any of which could lie lower. The clean face is unreconstructed too, which favours wetting where the real one reconstructs.", "definitions": "A layer's energy is the best stack's with it less the best without it, for each atom, over the unstrained bulk metal. If the first is negative, a whole layer is lower than large islands on this bare surface, so the metal wets it in equilibrium. If it's positive, this pseudomorphic layer alone doesn't wet.", "known_errors": "This method missed our own mark against measurements. In r²SCAN+rVV10 the first layer's sign gave the observed growth in 29 of 35 pairs, and wrongly said 'wets' in 1 and 'does not wet' in 5, while guessing that metals alone are wetted gets 29. Most of the latter misses are cobalt's. Real growth needn't be in equilibrium, and no nitride or carbide was among those pairs. On twelve of their own faces, metals' layers, which should be zero, were within 0.04 eV of it (about 1% of their cohesive energies). The smallest cell can hold a layer that isn't stable. Growing a stack layer by layer can miss a lower one. ", "doubts": ["Some of these results are doubtful; see the notes after them."], "layers'_energies_over_the_bulk_metal_eV": {"layer 1": {"r²SCAN+rVV10": -0.33, "PBEsol": -0.31, "rev-vdW-DF2": -0.31, "RPBE": -0.25}, "layer 2": {"r²SCAN+rVV10": -0.03, "PBEsol": -0.03, "rev-vdW-DF2": -0.03, "RPBE": 0.0}, "layer 3": {"r²SCAN+rVV10": 0.04, "PBEsol": 0.03, "rev-vdW-DF2": 0.04, "RPBE": 0.06}}, "agreement_on_the_sign": {"layer 1": "all 4 methods agree", "layer 2": "too close to tell, as a value is within 0.04 eV of zero", "layer 3": "too close to tell, as a value is within 0.04 eV of zero"}, "first_layer's_change_of_the_surface_energy_J_per_m2": {"r²SCAN+rVV10": -0.79, "PBEsol": -0.74, "rev-vdW-DF2": -0.74, "RPBE": -0.59}, "first_layer's_binding_against_free_atoms_eV": {"r²SCAN+rVV10": 3.5, "PBEsol": 3.4, "rev-vdW-DF2": 3.08, "RPBE": 2.27}, "first_layer_buried_under_the_substrate's_top_layer_over_lying_on_it_eV": {"r²SCAN+rVV10": 0.07, "PBEsol": 0.13, "rev-vdW-DF2": 0.12, "RPBE": 0.09}, "free_atom's_unpaired_electrons": {"r²SCAN+rVV10": 1.0, "PBEsol": 1.0, "rev-vdW-DF2": 1.0, "RPBE": 1.0}, "bulk_metal_cohesive_energy_eV": {"r²SCAN+rVV10": 3.17, "PBEsol": 3.09, "rev-vdW-DF2": 2.77, "RPBE": 2.02}, "in_r²SCAN+rVV10": {"surface_cell_ang": [[2.776, 0.0], [1.388, 2.404]], "bulk_metal": "fcc, with a = 4.077 Å", "principal_strains_of_the_layers_percent": {"against its own fcc (111)": [-3.7, -3.7]}, "clean_slab": {"work_function_eV": 5.82}, "with 1 layer": {"neighbours_beneath_from_the_first_layer_up": ["3 Pt at 2.85 Å, and straight above Pt at a depth of 6.94 Å"], "top_layer's_other_places_over_this_one_eV": {"3 Pt at 2.86 Å, and straight above Pt at a depth of 4.69 Å": 0.03}, "bader_charges_from_the_first_layer_up_e": [0.09], "Hirshfeld_moments_from_the_first_layer_up_muB": [0.0], "top_layer's_d_band_centre_within_-10_to_8_eV_of_the_Fermi_level_eV": -4.18, "work_function_eV": 4.83, "atoms_ang": ["Pt 1.388 0.801 2.000", "Pt 2.776 1.603 4.266", "Pt 0.000 0.000 6.521", "Pt 1.387 0.801 8.779", "Pt 2.775 1.602 11.044", "Pt -0.002 -0.001 13.308", "Pt 1.386 0.800 15.579", "Pt 2.774 1.602 17.885", "Ag 4.163 2.403 20.244"]}, "with 2 layers": {"neighbours_beneath_from_the_first_layer_up": ["3 Pt at 2.85 Å, and straight above Pt at a depth of 6.93 Å", "3 Ag at 2.90 Å, and straight above Pt at a depth of 7.07 Å"], "top_layer's_other_places_over_this_one_eV": {"3 Ag at 2.90 Å, and straight above Pt at a depth of 4.78 Å": 0.0}, "bader_charges_from_the_first_layer_up_e": [0.13, -0.01], "Hirshfeld_moments_from_the_first_layer_up_muB": [0.0, 0.0], "top_layer's_d_band_centre_within_-10_to_8_eV_of_the_Fermi_level_eV": -4.54, "work_function_eV": 4.67, "atoms_ang": ["Pt 1.388 0.801 2.000", "Pt 2.776 1.603 4.266", "Pt 0.000 0.001 6.522", "Pt 1.389 0.803 8.780", "Pt 2.778 1.606 11.046", "Pt 0.003 0.004 13.312", "Pt 1.392 0.807 15.586", "Pt 2.780 1.609 17.888", "Ag 4.169 2.410 20.241", "Ag 5.557 3.212 22.656"]}, "with 3 layers": {"neighbours_beneath_from_the_first_layer_up": ["3 Pt at 2.85 Å, and straight above Pt at a depth of 6.94 Å", "1 Ag at 2.88 Å and 2 Ag at 2.89 Å, and straight above Pt at a depth of 7.06 Å", "3 Ag at 2.91 Å, and straight above Pt at a depth of 7.19 Å"], "top_layer's_other_places_over_this_one_eV": {"3 Ag at 2.91 Å, and straight above Ag at a depth of 4.83 Å": 0.0}, "bader_charges_from_the_first_layer_up_e": [0.11, 0.02, -0.02], "Hirshfeld_moments_from_the_first_layer_up_muB": [0.0, 0.0, 0.0], "top_layer's_d_band_centre_within_-10_to_8_eV_of_the_Fermi_level_eV": -4.48, "work_function_eV": 4.65, "atoms_ang": ["Pt 1.388 0.801 2.000", "Pt 2.776 1.603 4.266", "Pt 0.006 0.000 6.523", "Pt 1.400 0.800 8.783", "Pt 2.794 1.601 11.051", "Pt 0.023 -0.003 13.316", "Pt 1.415 0.797 15.590", "Pt 2.807 1.597 17.893", "Ag 4.199 2.398 20.251", "Ag 5.591 3.198 22.651", "Ag 6.982 3.998 25.078"]}, "with the buried layer": {"top_atoms_ang": ["Pt -0.002 -0.001 13.310", "Pt 1.386 0.800 15.605", "Ag 2.773 1.601 17.969", "Pt 4.161 2.402 20.319"]}}, "notes_on_the_results": {"doubts": ["The clean slab is magnetic in r²SCAN+rVV10, which may be an artefact, and the energies there include whatever of that magnetism the metal quenches."]}, "run_times": ["r²SCAN+rVV10 relaxation of a bulk metal in the DFT code, 2 runs (1 atoms): 9 to 10 s each on 8 vCPUs (AMD EPYC).", "r²SCAN+rVV10 relaxation of a clean slab (8 atoms): 158 s on 16 vCPUs (AMD EPYC).", "r²SCAN+rVV10 relaxation of whole layers, with the search for lower states, in the DFT code, 8 runs (9 to 11 atoms): 292 to 422 s each on 8 vCPUs (AMD EPYC).", "r²SCAN+rVV10 relaxation of whole layers from a shifted start, with no symmetry, in the DFT code, 4 runs (9 to 11 atoms): 60 to 117 s each on 8 vCPUs (AMD EPYC).", "PBEsol relaxation of a bulk metal in the DFT code, 2 runs (1 atoms): 7 to 8 s each on 8 vCPUs (AMD EPYC).", "PBEsol relaxation of a clean slab (8 atoms): 5 s on 16 vCPUs (AMD EPYC).", "PBEsol relaxation of whole layers, with the search for lower states, in the DFT code, 4 runs (9 to 11 atoms): 83 to 198 s each on 8 vCPUs (AMD EPYC).", "PBEsol relaxation of whole layers from a shifted start, with no symmetry, in the DFT code, 4 runs (9 to 11 atoms): 32 to 118 s each on 8 vCPUs (AMD EPYC).", "rev-vdW-DF2 relaxation of a bulk metal in the DFT code, 2 runs (1 atoms): 6 to 9 s each on 8 vCPUs (AMD EPYC).", "rev-vdW-DF2 relaxation of a clean slab (8 atoms): 6 s on 16 vCPUs (AMD EPYC).", "rev-vdW-DF2 relaxation of whole layers, with the search for lower states, in the DFT code, 4 runs (9 to 11 atoms): 75 to 133 s each on 8 vCPUs (AMD EPYC).", "rev-vdW-DF2 relaxation of whole layers from a shifted start, with no symmetry, in the DFT code, 4 runs (9 to 11 atoms): 40 to 78 s each on 8 vCPUs (AMD EPYC).", "RPBE relaxation of a bulk metal in the DFT code, 2 runs (1 atoms): 8 s each on 8 vCPUs (AMD EPYC).", "RPBE relaxation of a clean slab (8 atoms): 6 s on 16 vCPUs (AMD EPYC).", "RPBE relaxation of whole layers, with the search for lower states, in the DFT code, 4 runs (9 to 11 atoms): 97 to 130 s each on 8 vCPUs (AMD EPYC).", "RPBE relaxation of whole layers from a shifted start, with no symmetry, in the DFT code, 4 runs (9 to 11 atoms): 30 to 56 s each on 8 vCPUs (AMD EPYC).", "r²SCAN+rVV10 single point of a clean slab, with the search for lower states, in the DFT code (8 atoms): 169 s on 16 vCPUs (AMD EPYC).", "r²SCAN+rVV10 states of a free atom in the DFT code (1 atoms): 38 s on 8 vCPUs (AMD EPYC).", "PBEsol single point of a clean slab, with the search for lower states, in the DFT code (8 atoms): 36 s on 16 vCPUs (AMD EPYC).", "PBEsol states of a free atom in the DFT code (1 atoms): 9 s on 8 vCPUs (AMD EPYC).", "rev-vdW-DF2 single point of a clean slab, with the search for lower states, in the DFT code (8 atoms): 40 s on 16 vCPUs (AMD EPYC).", "rev-vdW-DF2 states of a free atom in the DFT code (1 atoms): 23 s on 8 vCPUs (AMD EPYC).", "RPBE single point of a clean slab, with the search for lower states, in the DFT code (8 atoms): 42 s on 16 vCPUs (AMD EPYC).", "RPBE states of a free atom in the DFT code (1 atoms): 10 s on 8 vCPUs (AMD EPYC)."]}